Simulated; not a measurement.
{"material": "P6₃mc CdS(11-20) on I-42d SiO₂(110)", "family": "junctions of semiconductors and insulators", "design": {"substrate": "SiO2 I-42d", "film": "CdS", "fit": 1}, "method": "One abrupt interface between two stoichiometric slabs in vacuum, at 0 K, with the film strained to the substrate. Indices are on the axes of each space group's standard setting. Each crystal was relaxed beforehand in r²SCAN+rVV10 in VASP. The learned potential PET-MAD ranked its faces and endings, and with D3 chose the arrangement, and but for magnetic metals and some other magnets set the film's thinning and inner displacements and each slab's far face, which DFT holds as they are. r²SCAN+rVV10 in our DFT code (PAW, 480 eV, dipole correction) relaxed up to 6 Å on each side of the interface, and the same atoms of each slab alone, for up to three pairs of endings. The values are those of the pair with the highest work of separation less the cost of its two cuts, which is the potential's. That pair's bare substrate is then looked up in a table, made once beforehand, of the slabs that this library's calculations relaxed for the same cut of that face. The lowest in the same cell and on the same k-mesh is taken, unless one on another mesh, or in a smaller cell that tiles this one, is clearly lower. Any with more paired anions is passed over. The table's slab is run as it stands, in this cell and on this k-mesh, and here it's 0.97 J/m² lower than the search's own. So the work of separation, the substrate's bare levels and the dipole are that slab's. The bare film is the search's own, and may not be its lowest. The film is then joined to that slab again, as it is wherever under 0.5 J/m² of work is left. On that build the new cell ends 0.09 J/m² below the first, so it's reported, and its positions from the learned potential are that placing's. The single points of both bare slabs are then that build's too, as are the bulk runs that line the slabs up. HSE06's edges are from an earlier build, and keep the places that they have there against the middle of r²SCAN+rVV10's gap. Band edges are those of the unstrained bulk crystals in HSE06, plus any spin–orbit shift, lined up by the atoms' potentials in each slab's middle, and followed to the interface along any field there. The spin–orbit shifts of CdS are from r²SCAN in VASP.", "check_against_measurements": {"summary": "The valence offsets were compared with published measurements on 103 pairs, whatever face was measured, and the conduction offsets on 40, many of them derived from measured gaps. They were 0.91 and 0.93 eV off (root mean square). Half of the valence offsets were within 0.38 eV, but 19 missed by over 1 eV, and the worst by 3.9 eV. Sorted afterwards, those with a face that is said to be made neutral by a partly filled plane, or with a warning of a field, did no better than predicting no change, and those with a gap of over 6 eV were about 1.2 eV off. The work and the dipole are unchecked. About a fifth of the library was added after this comparison: most of its magnets, ordered alloys and semimetals, every crystal of over 24 atoms, and those with Pr, Nd or a noble gas.", "properties": {"valence offset": {"bar": "missed, with a mean error in a change of 0.92 eV, against a bar of 0.35 and 1.76 for predicting no change", "least_change_taken_as_resolved": "0.95 eV"}, "conduction offset": {"bar": "missed, with a mean error in a change of 0.70 eV, against a bar of 0.35 and 1.42 for predicting no change", "least_change_taken_as_resolved": "0.95 eV"}}}, "known_limit": "Our DFT code often warns that a k-mesh, which is shifted off Γ, lacks the crystal's symmetry. For 107 bulk crystals with that warning, the HSE06 gaps were within 0.1 eV of VASP's. Its effect on the slabs is untested.", "warnings": ["Nothing tests how far the two crystals would react in time, or whether this interface could be grown. Other faces, endings or oxygen contents can give very different values."], "caution": "Some of these results are doubtful; see the notes after them.", "substrate": {"formula": "SiO2", "space_group": "I-42d", "lattice_lengths_A": [4.886, 4.886, 7.298], "face": "(110)", "cells_in_the_ending": 1, "outer_planes_before_relaxing": "O, Si at 0.5 Å, O at 1.0 Å, O at 1.7 Å", "on_the_relaxed_bare_face": "each element's outermost atom lies at a depth of 0.0 Å for O and 1.2 Å for Si", "hse06_gap_eV": 7.83, "r2scan_rvv10_gap_without_spin_orbit_coupling_eV": 6.54, "spin_orbit_coupling_included": false, "bare_ionisation_energy_eV": 9.63, "bare_electron_affinity_eV": 1.8}, "film": {"formula": "CdS", "space_group": "P6_3mc", "lattice_lengths_A": [4.149, 4.149, 6.761], "face": "(11-20)", "cells_in_the_ending": 1, "outer_planes_before_relaxing": "Cd₂S₂, Cd₂S₂ at 2.1 Å", "on_the_relaxed_bare_face": "each element's outermost atom lies at a depth of 0.0 Å for S and 0.6 Å for Cd", "note": "The lattice lengths are the unstrained crystal's, and the bare levels the strained film's.", "hse06_gap_eV": 2.19, "r2scan_rvv10_gap_without_spin_orbit_coupling_eV": 1.59, "spin_orbit_coupling_included": true, "bare_ionisation_energy_eV": 6.71, "bare_electron_affinity_eV": 4.52}, "fit": "1 cell of CdS(11-20) on 2 of SiO₂(110), in 50.4 Å² and 102 atoms; the film is strained by +2.2% and +1.6% in the plane and −2.0% along its normal", "values": {"valence_offset_eV": 3.47, "conduction_offset_eV": -2.17, "work_of_separation_J_per_m2": 0.22, "shortest_distance_across_A": 2.53, "interface_dipole_eV": 0.55, "alignment": "straddling (type I), with the lower conduction edge in CdS and the higher valence edge in CdS"}, "standard_errors": {"valence_offset_eV": 0.32, "conduction_offset_eV": 0.32, "work_of_separation_J_per_m2": 0.05, "shortest_distance_across_A": 0.19, "interface_dipole_eV": 0.32}, "definitions": {"valence_offset_eV": "The film's valence edge less the substrate's.", "conduction_offset_eV": "The film's conduction edge less the substrate's.", "work_of_separation_J_per_m2": "The energy to part the interface into two relaxed slabs, with the film still strained.", "shortest_distance_across_A": "The shortest distance between an atom of the substrate and one of the film.", "interface_dipole_eV": "How far joining raises the film's levels against the substrate's, from where a common vacuum level puts them.", "standard_errors": "Rough allowances for tied endings or joined cells, a field in a slab, charge in r²SCAN's bands or a semimetal's gap on the k-mesh. They aren't statistical, and leave out the method's own error."}, "search": ["the learned potential PET-MAD, with D3's dispersion, relaxed 32 placings, and has a work of separation of 1.06 J/m² for the first joined cell, against its own bare slabs", "SiO₂ ends, before relaxing and in one cell of its face, in O, Si at 0.5 Å, O at 1.0 Å, O at 1.7 Å", "CdS ends, before relaxing and in one cell of its face, in Cd₂S₂, Cd₂S₂ at 2.1 Å"], "other_endings": [], "bonding": "shortest distance across 2.53 Å (Cd–O, the film's atom first); contacts within 1.17 times their covalent radii and 0.7 Å of both atoms' shortest: none", "structure": {"cell_A": [[4.75, 5.017, 0.0], [-5.3, 5.017, 0.0], [0.0, 0.0, 50.4]], "symbols": "O Si O O Si O O Si O O Si O O Si O O Si O O Si O O Si O O Si O O Si O O Si O O Si O O Si O O Si O O Si O O Si O O Si O O Si O O Si O O Si O O Si O O Si O Cd Cd S S Cd Cd S S Cd Cd S S Cd Cd S S Cd Cd S S Cd Cd S S Cd Cd S S Cd Cd S S Cd Cd S S", "substrate_atoms": 66, "positions_from_the_learned_potential_A": [[0.73, 2.08, 6.76], [1.91, 2.48, 7.61], [2.5, 3.94, 7.89], [-2.57, 6.5, 8.58], [-2.77, 4.99, 9.1], [0.75, 4.74, 9.63], [3.26, 4.74, 10.33], [-5.29, 5.02, 10.86], [0.19, 1.53, 11.34], [0.05, 4.03, 12.09], [-0.14, 2.51, 12.59], [-1.92, 7.26, 13.08], [0.86, 2.24, 13.82], [-2.92, 7.53, 14.31], [2.56, 4.03, 14.8], [-2.6, 6.54, 15.55], [-2.79, 5.02, 16.04], [0.73, 4.75, 16.53], [3.24, 4.75, 17.28], [-0.55, 10.03, 17.77], [0.19, 1.53, 18.26], [0.05, 4.03, 19.0], [-0.14, 2.51, 19.49], [-1.88, 7.32, 20.18], [0.85, 2.17, 20.7], [2.29, 2.44, 21.34], [2.24, 3.91, 21.99], [-2.9, 6.38, 22.53], [-2.63, 4.93, 23.14], [1.21, 5.3, 24.14], [3.66, 4.48, 24.09], [-0.35, 8.53, 24.17], [-0.3, 7.34, 25.34], [0.45, 7.1, 6.76], [1.63, 7.49, 7.61], [-2.53, 3.94, 7.89], [2.46, 6.5, 8.58], [2.25, 4.99, 9.1], [-4.27, 4.74, 9.63], [-1.76, 4.74, 10.33], [-0.26, 5.02, 10.86], [-0.09, 6.55, 11.34], [-0.22, 9.05, 12.09], [-0.41, 7.53, 12.59], [-1.65, 2.24, 13.08], [0.59, 7.26, 13.82], [2.1, 7.53, 14.31], [-2.46, 4.03, 14.8], [2.43, 6.54, 15.55], [2.24, 5.02, 16.04], [-4.3, 4.75, 16.53], [-1.79, 4.75, 17.28], [-0.27, 5.02, 17.77], [-0.09, 6.54, 18.26], [-0.22, 9.05, 19.0], [-0.41, 7.53, 19.49], [-1.65, 2.3, 19.96], [0.69, 7.2, 20.63], [2.15, 7.45, 21.24], [-2.45, 3.9, 21.91], [2.69, 6.41, 22.36], [2.45, 5.01, 23.14], [-3.81, 4.46, 24.13], [-1.32, 5.06, 24.08], [-0.16, 6.16, 24.17], [-0.27, 7.35, 23.01], [0.33, 1.14, 43.04], [-1.41, 7.55, 43.03], [3.14, 4.8, 43.64], [-2.67, 5.54, 43.64], [-2.38, 4.13, 41.58], [1.71, 5.01, 41.59], [0.57, 7.3, 41.49], [-0.03, 3.11, 41.5], [0.26, 1.62, 39.44], [-0.94, 7.51, 39.44], [3.24, 4.78, 39.51], [-2.69, 5.64, 39.5], [-2.38, 4.16, 37.45], [1.75, 5.01, 37.45], [0.62, 7.31, 37.45], [-0.03, 3.16, 37.45], [0.27, 1.65, 35.42], [-0.9, 7.52, 35.42], [3.27, 4.8, 35.42], [-2.68, 5.67, 35.42], [-2.38, 4.16, 33.39], [1.75, 5.01, 33.39], [0.62, 7.31, 33.39], [-0.03, 3.16, 33.39], [0.26, 1.62, 31.41], [-0.94, 7.51, 31.4], [3.24, 4.78, 31.34], [-2.69, 5.64, 31.34], [-2.37, 4.12, 29.26], [1.71, 5.01, 29.25], [0.57, 7.29, 29.35], [-0.04, 3.1, 29.35], [0.33, 1.13, 27.81], [-1.42, 7.55, 27.81], [3.14, 4.79, 27.2], [-2.67, 5.53, 27.2]], "relaxed_positions_A": [[0.73, 2.08, 6.76], [1.91, 2.48, 7.61], [2.5, 3.94, 7.89], [-2.57, 6.5, 8.58], [-2.77, 4.99, 9.1], [0.75, 4.74, 9.63], [3.26, 4.74, 10.33], [-5.29, 5.02, 10.86], [0.19, 1.53, 11.34], [0.05, 4.03, 12.09], [-0.14, 2.51, 12.59], [-1.92, 7.26, 13.08], [0.86, 2.24, 13.82], [-2.92, 7.53, 14.31], [2.56, 4.03, 14.8], [-2.6, 6.54, 15.55], [-2.79, 5.02, 16.04], [0.73, 4.75, 16.53], [3.24, 4.75, 17.28], [-0.55, 10.03, 17.77], [0.19, 1.53, 18.26], [0.05, 4.03, 19.0], [-0.14, 2.51, 19.49], [-1.88, 7.32, 20.18], [0.85, 2.16, 20.7], [2.29, 2.44, 21.33], [2.21, 3.92, 21.97], [-2.88, 6.4, 22.54], [-2.61, 4.94, 23.13], [1.24, 5.29, 24.15], [3.7, 4.48, 24.01], [-0.33, 8.54, 24.16], [-0.29, 7.35, 25.35], [0.45, 7.1, 6.76], [1.63, 7.49, 7.61], [-2.53, 3.94, 7.89], [2.46, 6.5, 8.58], [2.25, 4.99, 9.1], [-4.27, 4.74, 9.63], [-1.76, 4.74, 10.33], [-0.26, 5.02, 10.86], [-0.09, 6.55, 11.34], [-0.22, 9.05, 12.09], [-0.41, 7.53, 12.59], [-1.65, 2.24, 13.08], [0.59, 7.26, 13.82], [2.1, 7.53, 14.31], [-2.46, 4.03, 14.8], [2.43, 6.54, 15.55], [2.24, 5.02, 16.04], [-4.3, 4.75, 16.53], [-1.79, 4.75, 17.28], [-0.27, 5.02, 17.77], [-0.09, 6.54, 18.26], [-0.22, 9.05, 19.0], [-0.41, 7.53, 19.49], [-1.65, 2.3, 19.95], [0.68, 7.2, 20.64], [2.15, 7.46, 21.24], [-2.45, 3.92, 21.89], [2.68, 6.42, 22.36], [2.46, 5.02, 23.12], [-3.79, 4.46, 24.12], [-1.28, 5.05, 24.05], [-0.12, 6.14, 24.18], [-0.22, 7.34, 23.03], [0.32, 1.14, 43.05], [-1.43, 7.55, 43.05], [3.12, 4.79, 43.66], [-2.68, 5.53, 43.66], [-2.39, 4.13, 41.6], [1.7, 5.01, 41.6], [0.56, 7.29, 41.51], [-0.05, 3.11, 41.51], [0.25, 1.62, 39.45], [-0.95, 7.51, 39.45], [3.22, 4.78, 39.52], [-2.71, 5.64, 39.52], [-2.39, 4.16, 37.47], [1.73, 5.01, 37.47], [0.6, 7.3, 37.47], [-0.05, 3.16, 37.47], [0.26, 1.65, 35.43], [-0.92, 7.51, 35.43], [3.25, 4.79, 35.43], [-2.7, 5.67, 35.43], [-2.39, 4.16, 33.4], [1.73, 5.01, 33.4], [0.6, 7.3, 33.4], [-0.05, 3.16, 33.4], [0.25, 1.62, 31.41], [-0.93, 7.5, 31.39], [3.24, 4.78, 31.36], [-2.7, 5.64, 31.35], [-2.4, 4.12, 29.28], [1.72, 5.0, 29.29], [0.57, 7.28, 29.33], [-0.05, 3.13, 29.36], [0.33, 1.16, 27.84], [-1.31, 7.52, 27.66], [3.14, 4.8, 27.23], [-2.7, 5.52, 27.22]], "largest_force_eV_per_A": 0.018}, "notes_on_the_results": {"warnings": ["The joined cell has rearranged, moving an atom of O in SiO₂ by 2.7 Å, and another search could end elsewhere.", "Alone, the slab of SiO₂ has rearranged, moving an atom of O by 2.7 Å, much as in the joined cell. Its bare levels are that slab's, and the work is measured against it.", "The two joined cells are within 0.1 J/m² of each other, so either may form. The standard errors allow half of the differences between their values.", "The comparison with measurements had each search's own bare slabs and joined cell, so it doesn't test a work that is found this way."]}, "run_times": ["structure search with the learned potential PET-MAD and D3 (102 atoms): 284 s on 16 vCPUs (AMD EPYC).", "r²SCAN+rVV10 potentials and edges of a bulk crystal in our DFT code, 2 runs (4 to 6 atoms): 5 to 6 s each on 16 vCPUs (AMD EPYC, Intel Xeon).", "HSE06 band edges of a bulk crystal in our DFT code, 2 runs (4 to 6 atoms): 8 to 23 s each on 16 vCPUs (AMD EPYC, Intel Xeon).", "r²SCAN+rVV10 relaxation of a slab in our DFT code, 3 runs (36 to 102 atoms): 15 to 162 s each on 16 vCPUs (AMD EPYC, Intel Xeon).", "r²SCAN+rVV10 single point of a slab in our DFT code, 3 runs (36 to 102 atoms): 26 to 153 s each on 16 vCPUs (AMD EPYC).", "r²SCAN+rVV10 single point of the table's slab in our DFT code (66 atoms): 62 s on 16 vCPUs (Intel Xeon).", "r²SCAN+rVV10 single point of a slab in our DFT code, 2 runs (102 atoms): 77 to 93 s each on 16 vCPUs (AMD EPYC, Intel Xeon).", "r²SCAN+rVV10 single point of a slab in our DFT code, 2 runs (36 to 66 atoms): 84 to 119 s each on 8 vCPUs (Intel Xeon).", "potentials and band edges of a bulk crystal in our DFT code, in r²SCAN+rVV10, 2 runs (4 to 6 atoms): 7 to 9 s each on 16 vCPUs (AMD EPYC, Intel Xeon).", "search of a film's placings with the learned potential PET-MAD and D3 (102 atoms): 63 s on 16 vCPUs (AMD EPYC).", "r²SCAN+rVV10 relaxation of a slab in our DFT code (102 atoms): 72 s on 16 vCPUs (AMD EPYC).", "HSE06 band edges of SiO₂, at listed points and over the zone, in our DFT code (6 atoms): 9 s on 16 vCPUs (AMD EPYC).", "HSE06 band edges of CdS, at listed points and over the zone, in our DFT code (4 atoms): 12 s on 16 vCPUs (AMD EPYC)."]}